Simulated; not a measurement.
{"series": "Pairs of Ti on a site of Hf with a defect on a site of Zr in polar Hf0.5Zr0.5O2 with its cations ordered, at the charge -3", "what_changes": "the partner", "about": "These values are gathered from the members' own records, and the series may have further members that aren't given here. A pair of members is compared in the methods that have both. The methods disagree on it if two put it in opposite orders, each by more than any stated margin, and it's otherwise too close to tell if one is within that margin. Signs are counted likewise. A percentage is null where the mean size is within the margin. Agreement between methods doesn't show that they're right.", "quantities": [{"quantity": "the relaxation volume with the Fermi level tied to the valence band's edge, in Å³", "methods_and_checks": ["Plane-wave PAW DFT, from supercells' stresses, with each method on its own lattice. Against measurements, and as a share of their mean size, HSE06 missed the volumes of 12 dopants in Si, Ge, GaAs and diamond by 20% on average, the pressure shifts of 16 levels in Si, Ge, GaAs and InP by 19%, and the traceless dipoles of 6 defects in Si and diamond by 26%, with every clear sign right. Most of those levels' shifts are largely the band's own. No other host was checked, and so no oxide or nitride."], "members": [{"member": "Al on a site of Zr", "note": "In the search this pair lay above its separated parts at every Fermi level, so it isn't bound, and would last only while they can't move.", "HSE06": 2.9, "DD-r²SCAN": 2.9, "r²SCAN": 2.3}, {"member": "La on a site of Zr", "note": "In the search this pair lay above its separated parts at every Fermi level, so it isn't bound, and would last only while they can't move.", "HSE06": 17.2, "DD-r²SCAN": 17.7, "r²SCAN": 17.0}], "agreement": {"margin": 0.7, "all methods": {"on_each_member's_sign": {"agree": 2, "disagree": 0}, "on_each_pair's_order": {"agree": 1, "disagree": 0}}, "DD-r²SCAN against HSE06": {"on_each_member's_sign": {"agree": 2, "disagree": 0}, "on_each_pair's_order": {"agree": 1, "disagree": 0}, "mean_difference": 0.25, "mean_absolute_difference_as_percent_of_the_mean_size": 2.5, "mean_absolute_difference_in_changes_between_members_as_percent_of_their_mean_size": 3.5}, "r²SCAN against HSE06": {"on_each_member's_sign": {"agree": 2, "disagree": 0}, "on_each_pair's_order": {"agree": 1, "disagree": 0}, "mean_difference": -0.4, "mean_absolute_difference_as_percent_of_the_mean_size": 4.0, "mean_absolute_difference_in_changes_between_members_as_percent_of_their_mean_size": 2.8}}}]}